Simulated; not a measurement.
{"formula": "BiIrF8", "space_group": "P2_1/m", "property": "lattice thermal conductivity", "of": {"temperature_K": 300}, "method": {"name": "harmonic phonons by finite displacements in r²SCAN+rVV10", "program": "Our DFT code for the forces and phonopy 4.13 for the interpolation, with our own scripts for the force constants and sums", "known_error": "In our tests of r²SCAN, 11 of 136 crystals with a measured structure had an imaginary mode, and in 7 crystals whose lowest mode was at 20i to 73i cm⁻¹, VASP's lay within 9 cm⁻¹ of it."}, "notes": ["Wavevectors q are in the reciprocal axes of the conventional cell.", "The vibrations are calculated without spin–orbit coupling, which can shift them with such heavy atoms.", "The remaining notes are on the crystal's structure and ground state.", "Without a U, the gap in r²SCAN+rVV10 of a compound with moments on an open d shell can be several times too narrow.", "The magnetic orders were compared without spin–orbit coupling, which is strong on Ir, and can change which is lowest.", "r²SCAN+rVV10 can choose the wrong magnetic order, or give one to a crystal that really has none."], "caution": "Some of these results are doubtful; see the notes after them.", "structure": {"cell": {"a": 6.268, "b": 6.779, "c": 7.02, "beta": 106.42}, "sites": [["Bi", "2e", 0.0719, 0.25, 0.4335], ["Ir", "2e", 0.6986, 0.25, 0.8106], ["F", "2e", 0.445, 0.25, 0.8993], ["F", "2e", 0.5038, 0.25, 0.5486], ["F", "2e", 0.8947, 0.25, 0.0759], ["F", "2e", 0.9732, 0.25, 0.729], ["F", "4f", 0.1996, 0.5368, 0.6063], ["F", "4f", 0.2906, 0.0229, 0.1928]], "relaxed_in": "r²SCAN+rVV10", "starting_structure": "a guess, made by putting other elements into another crystal's structure, and relaxing or resizing it with learned potentials"}, "values": {"conductivity_W_per_m_K": null}, "ground_state": {"method": "r²SCAN+rVV10", "program": "our DFT code", "energy_above_hull_meV_per_atom": 8, "magnetic_order": "antiferromagnetic"}, "notes_on_the_results": {"notes": ["No conductivity was calculated, since the Boltzmann equation needs every phonon to be real.", "There are imaginary modes at 2 of the 8 wavevectors that were calculated. The lowest calculated mode is 19i cm⁻¹ at q = (1/2, 0, 0). It has 100% of its kinetic energy on F. F moves furthest. So the crystal would probably distort at 0 K, unless zero-point motion prevents it. Heat can make such a structure stable, which harmonic phonons can't show."]}, "run_times": {"this_property": ["Our DFT code, r²SCAN+rVV10 single point, 151 runs (spin-polarised): from 39 s (20 atoms, 192 k-points) to 7.4 min (40 atoms, 96 k-points) on 16 vCPUs, summing to 8.7 h.", "Our DFT code, PBEsol+U single point, 4 runs (20 atoms, spin-polarised): from 15 s to 26 s (both of those: 3×3×3 k-mesh, light settings) on 4 vCPUs (Intel Xeon), summing to 88 s.", "Our DFT code, PBEsol+U single point (20 atoms, 192 k-points, spin-polarised): 34 s on 16 vCPUs (Intel Xeon).", "Our DFT code, PBEsol+U search for the lowest filling of the orbitals, 2 runs (20 atoms, 12 k-points, spin-polarised, light settings): 23 to 83 s each on 4 vCPUs (Intel Xeon).", "Our DFT code, PBEsol+U relaxation, 2 runs (20 atoms, spin-polarised): 68 s (72 k-points, 11 steps) and 73 s (150 k-points, 2 steps) on 16 vCPUs (Intel Xeon).", "Our DFT code, PBEsol+U single point with band energies, 2 runs (20 atoms, 150 k-points, spin-polarised): 71 s (bands at 59 k-points) and 1.9 min (bands at 138 k-points) on 16 vCPUs (Intel Xeon).", "Our DFT code, PBEsol+U DFPT permittivity and Born charges with their ground state (20 atoms, 72 k-points, further k-points of its own for the field's response, spin-polarised): 1.7 min on 16 vCPUs (Intel Xeon).", "phonopy, phonon spectrum and thermal properties from given force constants (20 atoms): 6 s on 4 vCPUs (AMD EPYC).", "phonopy, phonon density of states from given force constants (20 atoms): 3 s on 4 vCPUs (AMD EPYC).", "Together these used 142 vCPU-hours."]}}